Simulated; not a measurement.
{"property": "nucleation of a metal on a surface: a small cluster, flat against heaped", "metal": "Bi", "atoms": 4, "substrate": "4H-SiC(0001), with one H on each top Si atom", "series": ["Bi clusters on 4H-SiC(0001), with one H on each top Si atom, by the number of atoms", "Clusters of 4 atoms on 4H-SiC(0001), with one H on each top Si atom, by the metal", "Clusters of 4 Bi atoms, by the substrate"], "slab": "The slab was cut from the bulk crystal, with 4 bilayers and an H-capped back. The lowest bilayer and its H are held. Its cell has 120 atoms. It ends on a hexagonally stacked bilayer, which is one of this polytype's two sorts of terrace.", "method": "Plane-wave PAW DFT, with a dipole correction, a 2×2 k-mesh and 0.03 eV of Gaussian smearing, from which the energies are extrapolated to none. r²SCAN+rVV10 (cutoff 510 eV) chose the structures. PBEsol (510 eV) and rev-vdW-DF2 (510 eV) relaxed those again wherever they give a value, with no wider search. All are on r²SCAN+rVV10's lattice. HSE06+D3(BJ) (510 eV) gives single points on r²SCAN+rVV10's structures. In the DFT code each final energy had a search for lower electronic states with collinear spins, which doesn't try every magnetic order. There is no spin–orbit, zero-point or thermal term, and no vibrations were calculated. The free atom is in each method's lowest state, which needn't be the real atom's.", "search": "The learned potentials PET-MAD-S v1.6.0 and PET-OMat-S v1.0.0 (with D3) and a third one relaxed 450 random, grown and altered starts, and any that split or came within 4.3 Å of its periodic image was dropped. r²SCAN+rVV10 at 450 eV on a 1×1 k-mesh shifted off Γ began to relax 17 of their low structures, and went on with 8, of which 4 had the full settings. A potential also chose some of the relaxations' steps, but every structure here ends on DFT's own forces (at most 0.06 eV/Å, or 0.08 in the other relaxed methods).", "definitions": "A cluster is heaped if an atom sits on top of others, or stands over 1.2 Å above one and clearly further from the slab, so an upright one counts. Any other is called flat, and can be tilted, puckered or even three-dimensional. Either may be a saddle. One under which a bond of the slab has parted counts apart, as reacted. Reactions, alloying and defects weren't searched for. But for their difference, the energies are of the lower of flat and heaped, and a positive binding is a gain.", "known_errors": "This method missed our own marks against measurements. In r²SCAN+rVV10, dimers' binding on metals had a median error of 47% (0.09 eV; always guessing the measured median gives 34%), too strong in 6 of 14, with the right sign in 10 of 11 changes over 0.1 eV. Lone atoms' binding, nearly all on metals, had a median error of 26% (0.53 eV; always guessing the measured median gives 15%), too strong in 21 of 26, with the right sign in 48 of 62 changes over 0.1 eV. Whether the flat cluster of six is the lower gave the observed wetting in 50 of 59 pairs, and wrongly said 'wets' in 9 and 'does not wet' in 0, while guessing that metals alone are wetted gets 50. No nitride, silica or passivated face was among these. A search of twice the effort from another seed, on 25 random pairs of this sort, ended over 0.1 eV lower for 8 of 129 structures and as much higher for 1 (by at most 1.2 eV, or 11% of that one's binding against free atoms). It found 6 forms that the first hadn't, and missed 3. With a denser mesh (and a metal one layer thicker) or a wider sheet, the binding per atom of 12 clusters of four against free atoms moved by at most 0.09 eV (2%). Heaped less flat moved by at most 0.11 eV (10% of its mean size), but for one case whose new search missed the lowest heap, by 2.0 eV.", "doubts": ["Some of these results are doubtful; see the notes after them."], "energies_eV": {"heaped less flat, for the whole cluster (positive if flat is lower)": {"r²SCAN+rVV10": -1.51, "PBEsol": -1.87, "rev-vdW-DF2": -1.66, "HSE06+D3(BJ)": -1.55}, "binding per atom, against lone adatoms": {"r²SCAN+rVV10": 1.91, "PBEsol": 2.37, "rev-vdW-DF2": 2.18, "HSE06+D3(BJ)": 1.97}, "binding of the last atom, against a lone adatom": {"r²SCAN+rVV10": 3.32, "PBEsol": 3.99, "rev-vdW-DF2": 3.61}, "binding per atom, against free atoms": {"r²SCAN+rVV10": 2.07, "PBEsol": 2.44, "rev-vdW-DF2": 2.35, "HSE06+D3(BJ)": 2.27}, "binding against two clusters, of 2 and 2 atoms": {"r²SCAN+rVV10": 3.31, "PBEsol": 3.46, "rev-vdW-DF2": 3.0, "HSE06+D3(BJ)": 3.42}}, "agreement_on_the_sign": {"heaped less flat, for the whole cluster (positive if flat is lower)": "all 4 methods agree", "binding per atom, against lone adatoms": "all 4 methods agree"}, "structures_in_r²SCAN+rVV10": {"surface_cell_ang": [[10.65, 0.0], [-5.33, 9.22]], "flat": {"shape": "three-dimensional", "raised_atoms": 0, "distances_between_neighbours_ang": [2.93, 2.93, 2.93, 2.93], "each_atom's_nearest_in_the_slab_ang": ["H 3.56", "H 3.21", "H 3.19, H 3.26, H 3.41", "H 3.71"], "heights_over_the_clean_slab's_highest_atom_but_H_ang": [4.9, 4.25, 4.24, 5.03], "largest_move_of_a_slab_atom_but_H_ang": 0.0, "bader_charge_e": 0.07, "atoms'_Hirshfeld_moments_muB": [-0.7, 0.7, 0.7, -0.7], "moment_of_the_cell_muB": 0.0, "highest_filled_and_lowest_empty_level_on_the_mesh_from_the_vacuum_eV": [-4.83, -3.5], "binding_within_the_cluster_lifted_off_and_frozen_eV": 6.26, "binding_of_that_frozen_cluster_to_the_slab_eV": 0.52, "distance_to_its_periodic_image_ang": 6.6, "atoms_from_its_middle_ang": ["Bi 1.72 1.06 0.30", "Bi -1.06 1.70 -0.36", "Bi 1.04 -1.71 -0.37", "Bi -1.70 -1.05 0.42"], "nearest_slab_atoms_ang": ["H 2.64 -1.54 -3.12", "H -2.70 1.54 -3.12", "H -0.03 3.08 -3.12", "H -0.04 -3.08 -3.12", "H -0.03 0.00 -3.11", "H 2.63 1.53 -3.11"]}, "heaped": {"shape": "three-dimensional", "raised_atoms": 1, "distances_between_neighbours_ang": [2.97, 2.97, 2.97, 2.98, 2.98, 2.98], "each_atom's_nearest_in_the_slab_ang": ["H 3.40", "H 5.38", "H 3.40", "H 3.38"], "heights_over_the_clean_slab's_highest_atom_but_H_ang": [4.42, 6.86, 4.44, 4.41], "largest_move_of_a_slab_atom_but_H_ang": 0.0, "bader_charge_e": 0.06, "atoms'_Hirshfeld_moments_muB": [0.0, 0.0, 0.0, 0.0], "moment_of_the_cell_muB": 0.0, "highest_filled_and_lowest_empty_level_on_the_mesh_from_the_vacuum_eV": [-5.2, -3.3], "binding_within_the_cluster_lifted_off_and_frozen_eV": 7.84, "binding_of_that_frozen_cluster_to_the_slab_eV": 0.46, "distance_to_its_periodic_image_ang": 8.1, "atoms_from_its_middle_ang": ["Bi 1.71 0.12 -0.61", "Bi 0.00 0.02 1.83", "Bi -0.75 -1.55 -0.60", "Bi -0.97 1.41 -0.62"], "nearest_slab_atoms_ang": ["H -2.66 1.54 -3.55", "H 0.01 0.00 -3.55", "H 2.67 1.54 -3.55", "H 0.00 -3.07 -3.55", "H 0.00 3.08 -3.54", "H 2.67 -1.53 -3.54", "H -2.66 -1.53 -3.54"]}}, "states_in_HSE06+D3(BJ)": {"flat": {"moment_of_the_cell_muB": 0.0, "highest_filled_and_lowest_empty_level_on_the_mesh_from_the_vacuum_eV": [-4.95, -3.38]}, "heaped": {"moment_of_the_cell_muB": 0.0, "highest_filled_and_lowest_empty_level_on_the_mesh_from_the_vacuum_eV": [-5.39, -3.1]}, "clean slab": {"band_edges_from_the_vacuum_on_a_3x3_mesh_through_Gamma_eV": [-6.5, -3.08]}, "D3's_part_of_heaped_less_flat_which_can_jump_with_coordination_eV": 0.17}, "lone_adatom": {"binding_against_the_free_atom_eV": {"r²SCAN+rVV10": 0.16, "PBEsol": 0.07, "rev-vdW-DF2": 0.17, "HSE06+D3(BJ)": 0.3}, "in_r²SCAN+rVV10": {"each_atom's_nearest_in_the_slab_ang": ["H 3.32"], "heights_over_the_clean_slab's_highest_atom_but_H_ang": [4.3], "largest_move_of_a_slab_atom_but_H_ang": 0.0, "bader_charge_e": 0.03, "atoms'_Hirshfeld_moments_muB": [2.8], "moment_of_the_cell_muB": 3.0, "highest_filled_and_lowest_empty_level_on_the_mesh_from_the_vacuum_eV": [-5.4, -3.34]}}, "free_atom's_unpaired_electrons": {"r²SCAN+rVV10": 3.0, "PBEsol": 3.0, "rev-vdW-DF2": 3.0, "HSE06+D3(BJ)": 3.0}, "clean_slab_in_r²SCAN+rVV10": {"band_edges_from_the_vacuum_on_a_3x3_mesh_through_Gamma_eV": [-6.13, -3.29]}, "other_runs": "Those of the lone adatom, the clean slab and the other references are in this pair's record of two atoms, and each smaller cluster's in its own.", "notes_on_the_results": {"doubts": ["With 1 Bi a reacted structure lies lower in r²SCAN+rVV10, so the intact ones that the energies use are only metastable."]}, "run_times": ["relaxations with a learned potential, and not DFT, 5 runs (124 atoms): 1 to 19 s each on one shared H100.", "search for a cluster's structures on the learned potential PET-MAD-S v1.6.0 (124 atoms): 994 s on 8 vCPUs (AMD EPYC).", "search for a cluster's structures on the learned potential PET-OMat-S v1.0.0 (124 atoms): 455 s on 8 vCPUs (AMD EPYC).", "r²SCAN+rVV10 points of a first look at a cluster, in the DFT code, 6 runs (124 atoms): 11 to 15 s each on one H100.", "r²SCAN+rVV10 points of a first look at a cluster (first steps chosen on PET-MAD-S v1.6.0, corrected to them), in the DFT code, 6 runs (124 atoms): 18 to 24 s each on one H100.", "r²SCAN+rVV10 points of a first look at a cluster (first steps chosen on PET-OMat-S v1.0.0, corrected to them), in the DFT code, 5 runs (124 atoms): 16 to 21 s each on one H100.", "r²SCAN+rVV10 points that relax a cluster (first steps chosen on PET-OMat-S v1.0.0, corrected to them), in the DFT code, 2 runs (124 atoms): 16 to 17 s each on one H100.", "r²SCAN+rVV10 points that relax a cluster, in the DFT code, 3 runs (124 atoms): 8 to 23 s each on one H100.", "r²SCAN+rVV10 points that relax a cluster (first steps chosen on PET-MAD-S v1.6.0, corrected to them), in the DFT code, 2 runs (124 atoms): 19 s each on one H100.", "r²SCAN+rVV10 points that relax a cluster, with the search for lower states, in the DFT code (124 atoms): 23 s on one H100.", "r²SCAN+rVV10 points that relax a cluster, with the search for lower states (first steps chosen on PET-OMat-S v1.0.0, corrected to them), in the DFT code, 2 runs (124 atoms): 26 to 29 s each on one H100.", "r²SCAN+rVV10 points that relax a cluster, with the search for lower states (first steps chosen on PET-MAD-S v1.6.0, corrected to them), in the DFT code (124 atoms): 32 s on one H100.", "PBEsol points that relax a cluster, with the search for lower states, in the DFT code (124 atoms): 19 s on one H100.", "rev-vdW-DF2 points that relax a cluster, with the search for lower states, in the DFT code (124 atoms): 22 s on one H100.", "HSE06+D3(BJ) single point of a cluster on its slab, with the search for lower states, in the DFT code, 2 runs (124 atoms): 34 to 49 s each on one H100.", "r²SCAN+rVV10 single points of a cluster lifted off its slab, with the search for lower states, in the DFT code, 2 runs (4 atoms): 12 to 13 s each on one H100.", "PBEsol points that relax a cluster, with the search for lower states (first steps chosen on PET-MAD-S v1.6.0, corrected to them), in the DFT code (124 atoms): 22 s on one H100.", "rev-vdW-DF2 points that relax a cluster, with the search for lower states (first steps chosen on PET-MAD-S v1.6.0, corrected to them), in the DFT code (124 atoms): 22 s on one H100."]}